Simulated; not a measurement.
{"formula": "WNBr3", "space_group": "P-1", "property": "effective masses", "method": {"name": "r²SCAN+rVV10 without spin–orbit coupling or phonons, as the bare bands' conductivity masses, averaged over each edge's carriers at 300 K", "program": "The DFT code and BoltzTraP2 26.3.1"}, "notes": ["A carrier's mass is the harmonic mean over directions.", "The distance to the next band is the least at one k-point, among the states within 0.1 eV of the edge.", "Spin–orbit coupling on its heavy atoms can change the masses markedly.", "Coordinates of k are in the reciprocal axes of the conventional cell.", "The remaining notes are on the crystal's structure and ground state.", "The gap of a halide in r²SCAN+rVV10 is typically 25 to 35% too narrow, by our tests."], "caution": "Some of these results are doubtful; see the notes after them.", "structure": {"cell": {"a": 8.389, "b": 8.293, "c": 9.264, "alpha": 105.95, "beta": 99.29, "gamma": 111.3}, "sites": [["W", "2i", 0.0536, 0.0143, 0.2353], ["W", "2i", 0.3458, 0.1249, 0.6228], ["N", "2i", 0.1624, 0.0554, 0.6902], ["N", "2i", 0.2197, 0.066, 0.3999], ["Br", "2i", 0.0416, 0.3214, 0.8743], ["Br", "2i", 0.0523, 0.321, 0.2976], ["Br", "2i", 0.2393, 0.0779, 0.0537], ["Br", "2i", 0.3438, 0.8067, 0.5266], ["Br", "2i", 0.3909, 0.4437, 0.6638], ["Br", "2i", 0.415, 0.7727, 0.1378]], "relaxed_in": "r²SCAN+rVV10", "starting_structure": "a guess, made by putting other elements into another crystal's structure, and relaxing or resizing it with learned potentials"}, "values": {"electron_mass_mₑ": 3.7, "electron_masses_by_direction_mₑ": {"at 12° from [011]": 2.5, "at 14° from the normal to the bc plane": 3.9, "at 7° from [01−1]": 6.1}, "electron_mass_within_layers_mₑ": 3.9, "electron_density_of_states_mass_mₑ": 5.2, "effective_density_of_conduction_states_at_300_K_per_cm3": 3e+20, "conduction_bottom_at": "near k = (−0.19, 0.04, 0.14)", "distance_to_the_next_conduction_band_eV": 0.02, "hole_mass_mₑ": 4.5, "hole_masses_by_direction_mₑ": {"at 13° from b": 2.2, "at 22° from [011]": 7.6, "at 10° from the normal to the bc plane": 12}, "hole_mass_within_layers_mₑ": 6.1, "hole_density_of_states_mass_mₑ": 6.1, "effective_density_of_valence_states_at_300_K_per_cm3": 3.8e+20, "valence_top_at": "zone-boundary point k = (0, 0.5, 0)", "distance_to_the_next_valence_band_eV": 0.0}, "ground_state": {"method": "r²SCAN+rVV10", "program": "dft", "energy_above_hull_meV_per_atom": 0, "magnetic_order": "none"}, "notes_on_the_results": {"on_the_method": {"known_error": "We have no test on bands as narrow as its electrons' and holes', whose masses depend strongly on the functional, and whose real carriers often hop as small polarons."}}, "run_times": {"this_property": ["r²SCAN+rVV10 single point with band energies, 6 runs (20 atoms, 3×3×3 k-mesh): from 5 s (bands at 1 k-point) to 49 s (bands at 266 k-points) on 16 vCPUs, summing to 2.0 min.", "BoltzTraP2, band interpolation and Boltzmann transport (20 atoms, 11 bands, 562 irreducible k-points): 6 s on 4 vCPUs (Intel Xeon).", "Together these used 33 vCPU-minutes."]}}